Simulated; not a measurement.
{"material": "P-1 Nb₂Se₉(001) on Fm-3m CaSe(100)", "family": "junctions of semiconductors and insulators", "design": {"substrate": "CaSe", "film": "Nb2Se9", "fit": 1}, "method": "Our DFT code. r²SCAN+rVV10 with PAW at 480 eV and a dipole correction, on two stoichiometric slabs that meet at one interface, in vacuum. A metal's slab is about 12 Å thick, and another's about 18 to 22 Å, or less in the densest crystals. The learned potential PET-MAD, with D3, thins the strained film, relaxes each slab's far face, and searches the placings of a few stored endings. It moves a magnetic metal, and some other magnets, only as a whole, and those thin as a usual metal does. For up to three pairs of endings, DFT then relaxes up to 6 Å on each side of the interface, with the rest of the film rigid, and the same atoms of each slab alone. The values are those of the pair with the highest work of separation less the cost of its two cuts, which is the potential's less what the bare slabs gain in DFT. Band edges are the unstrained bulk crystals' in HSE06, plus spin–orbit shifts from r²SCAN in VASP where an element is as heavy as Cu (in a magnet, only with Se, Br, Te or I). They are lined up by the atoms' potentials in each slab's middle, and followed to the interface along any field there. Where a metal's carriers enter r²SCAN's own bands, they are read just behind the relaxed atoms. The crystals were relaxed once beforehand in VASP's r²SCAN+rVV10, and PET-MAD ranked their faces.", "check_against_measurements": {"summary": "The valence offsets were compared with published measurements on 103 pairs, whatever face was measured, and the conduction offsets on 40, many of them derived from measured gaps. They were 0.91 and 0.93 eV off (root mean square). Half of the valence offsets were within 0.38 eV, but 19 missed by over 1 eV, and the worst by 3.9 eV. Sorted afterwards, those with a face that is said to be made neutral by a partly filled plane, or with a warning of a field, did no better than predicting no change, and those with a gap of over 6 eV were about 1.2 eV off. The work and the dipole are unchecked. About a fifth of the library was added after this comparison: most of its magnets, ordered alloys and semimetals, every crystal of over 24 atoms, and those with Pr, Nd or a noble gas.", "properties": {"valence offset": {"bar": "missed, with a mean error in a change of 0.92 eV, against a bar of 0.35 and 1.76 for predicting no change", "least_change_taken_as_resolved": "0.95 eV"}, "conduction offset": {"bar": "missed, with a mean error in a change of 0.70 eV, against a bar of 0.35 and 1.42 for predicting no change", "least_change_taken_as_resolved": "0.95 eV"}}}, "known_limit": "Our DFT code often warns that a k-mesh, which is shifted off Γ, lacks the crystal's symmetry. For 107 bulk crystals with that warning, the HSE06 gaps were within 0.1 eV of VASP's. Its effect on the slabs is untested.", "no_result": "In the learned potential PET-MAD the two crystals' atoms mix at once, so the search found no abrupt interface.", "run_times": ["HSE06 band edges of a bulk crystal in our DFT code (2 atoms): 5 s on 16 vCPUs (AMD EPYC).", "HSE06 band edges of a bulk crystal in our DFT code (22 atoms): 25 s on 60 vCPUs (AMD EPYC).", "r²SCAN+rVV10 potentials and edges of a bulk crystal in our DFT code, 2 runs (2 to 22 atoms): 9 to 24 s each on 16 vCPUs (AMD EPYC)."]}